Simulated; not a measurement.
{"material": "Pnma Ru₄Si₃(001) on R-3m B₆As(01-12)", "family": "metals on semiconductors and insulators", "design": {"substrate": "B6As", "film": "Ru4Si3", "fit": 1}, "method": "One abrupt interface between two stoichiometric slabs in vacuum, at 0 K, with the film strained to the substrate. Indices are on the axes of each space group's standard setting. Each crystal was relaxed beforehand in r²SCAN+rVV10 in VASP. The learned potential PET-MAD ranked its faces and endings, and with D3 chose the arrangement, and but for magnetic metals and some other magnets set the film's thinning and inner displacements and each slab's far face, which DFT holds as they are. r²SCAN+rVV10 in our DFT code (PAW, 480 eV, dipole correction) relaxed up to 6 Å on each side of the interface, and the same atoms of each slab alone, for up to three pairs of endings. The values are those of the pair with the highest work of separation less the cost of its two cuts, which is the potential's less what the bare slabs gain in DFT. Band edges are those of the unstrained bulk crystals in HSE06, plus any spin–orbit shift from r²SCAN in VASP, lined up by the atoms' potentials in each slab's middle, and followed to the interface along any field there.", "check_against_measurements": {"summary": "The barriers were compared with published measurements on 249 pairs, whatever face was measured and with a pair's two barriers related by its measured gap, and were 0.45 eV off for electrons and 0.53 for holes (root mean square), with the largest misses on wide gaps. Their differences between two substrates under one metal beat predicting none, though for electrons only narrowly without the gaps of over 5 eV, but those between two metals on one substrate didn't: they were 0.44 eV off against 0.38, though 70% of those measured at 0.2 eV or more had the right sign. The works were compared with those of 62 pairs, mostly from liquid drops on ceramics or glass and then raised by 28% (the median by which the solid metals' calculated surface energies exceed their liquids' measured surface tensions), and were 0.76 J/m² too high on average, most of all on nitrides, SiC and diamond, and their differences were worse than predicting none (1.04 against 0.54 J/m²). The dipole is unchecked. Where two metals' barriers were calculated to differ by 0.65 eV or more, the measured difference was typically a third of that, so a ranking of metals is the calculation's, and may not hold in real contacts. The 25 electron barriers that were calculated at 0.6 eV or less, with 1.5 eV or more for holes, were 0.5 eV too low on average. About a fifth of the library was added after this comparison: most of its magnets, ordered alloys and semimetals, every crystal of over 24 atoms, and those with Pr, Nd or a noble gas. Eleven electron barriers with those metals, seven of them Cr's, were then 0.77 eV off, or 0.43 without Cr on BN, which was 2.2 eV too low. Three more were stopped unfinished.", "properties": {"electron barrier": {"bar": "missed, with an error in a change of substrate of 0.63 eV, against a bar of 0.40 and 1.31 for predicting no change", "least_change_taken_as_resolved": "0.65 eV"}, "hole barrier": {"bar": "missed, with an error in a change of substrate of 0.80 eV, against a bar of 0.40 and 1.71 for predicting no change", "least_change_taken_as_resolved": "0.8 eV"}}, "failed": {"a barrier's change between two metals on one substrate": "an error of 0.44 eV, against a bar of 0.40 and 0.38 for predicting no change", "work of separation": "an error in a change of 1.04 J/m², against a bar of 0.45 and 0.54 for predicting no change"}}, "known_limit": "Against measurements of liquid metals on crystals with a gap, this method's works of separation did worse than predicting no change. They are those of ideal, clean faces, and can be many times the measured ones, above all on diamond, SiC and nitrides.", "warnings": ["Only those faces of Ru₄Si₃ that have small cells were tried, so it may have one of lower energy.", "Nothing tests how far the two crystals would react in time, or whether this interface could be grown. Other faces, endings or oxygen contents can give very different values."], "substrate": {"formula": "B6As", "space_group": "R-3m", "lattice_lengths_A": [6.13, 6.13, 11.879], "face": "(01-12)", "cells_in_the_ending": 1, "outer_planes_before_relaxing": "B₃, As at 0.6 Å, B₃ at 1.1 Å, B₃ at 1.7 Å", "on_the_relaxed_bare_face": "each element's outermost atom lies at a depth of 0.0 Å for B and 0.2 Å for As", "hse06_gap_eV": 3.39, "r2scan_rvv10_gap_without_spin_orbit_coupling_eV": 2.84, "spin_orbit_coupling_included": true, "bare_ionisation_energy_eV": 6.6, "bare_electron_affinity_eV": 3.21}, "film": {"formula": "Ru4Si3", "space_group": "Pnma", "lattice_lengths_A": [5.172, 4.007, 17.111], "face": "(001)", "cells_in_the_ending": 1, "outer_planes_before_relaxing": "RuSi, Ru at 1.0 Å, Si at 1.5 Å, Ru at 2.3 Å", "on_the_relaxed_bare_face": "each element's outermost atom lies at a depth of 0.0 Å for Si and 0.1 Å for Ru", "note": "The lattice lengths are the unstrained crystal's, and the bare levels the strained film's.", "bare_work_function_eV": 4.59}, "fit": "3 cells of Ru₄Si₃(001) on 2 of B₆As(01-12), with [100] along [01-1-1], in 65.1 Å² and 224 atoms; the film is strained by +2.7% and +2.0% in the plane and −2.1% along its normal", "values": {"electron_barrier_eV": 1.36, "hole_barrier_eV": 2.03, "work_of_separation_J_per_m2": 2.94, "shortest_distance_across_A": 1.95, "interface_dipole_eV": 0.02}, "standard_errors": {"work_of_separation_J_per_m2": 0.02, "electron_barrier_eV": 0.21, "hole_barrier_eV": 0.21, "interface_dipole_eV": 0.19}, "definitions": {"electron_barrier_eV": "The substrate's conduction edge less the Fermi level.", "hole_barrier_eV": "The Fermi level less the substrate's valence edge.", "work_of_separation_J_per_m2": "The energy to part the interface into two relaxed slabs, with the film still strained.", "shortest_distance_across_A": "The shortest distance between an atom of the substrate and one of the film.", "interface_dipole_eV": "How far joining raises the film's levels against the substrate's, from where a common vacuum level puts them.", "standard_errors": "Rough allowances for tied endings, a field in a slab, charge in r²SCAN's bands or a semimetal's gap on the k-mesh. They aren't statistical, and leave out the method's own error."}, "search": ["the learned potential PET-MAD, with D3's dispersion, relaxed 48 placings of 3 pairs of endings, and has a work of separation of 3.52 J/m² for this one", "B₆As ends, before relaxing and in one cell of its face, in B₃, As at 0.6 Å, B₃ at 1.1 Å, B₃ at 1.7 Å", "Ru₄Si₃ ends, before relaxing and in one cell of its face, in RuSi, Ru at 1.0 Å, Si at 1.5 Å, Ru at 2.3 Å"], "other_endings": ["in the same DFT with Ru₄Si₃ ending in RuSi, RuSi at 1.1 Å, RuSi at 2.4 Å, which ranks 0.03 J/m² behind: electron barrier 1.77 eV, hole barrier 1.62 eV, dipole −0.37 eV and work of separation 2.91 J/m², with a bare work function of 4.62 eV for Ru₄Si₃ and Si–B nearest across (its joined cell's furthest atom, of Si, moved 0.64 Å)", "in the same DFT with Ru₄Si₃ ending in RuSi, RuSi at 1.3 Å, RuSi at 2.4 Å, which ranks 0.09 J/m² behind: electron barrier 1.63 eV, hole barrier 1.76 eV, dipole −0.18 eV and work of separation 2.81 J/m², with a bare work function of 4.66 eV for Ru₄Si₃ and Si–B nearest across (its joined cell's furthest atom, of Si, moved 0.65 Å)", "another pair of endings ties with the first, in this ranking or in the potential's alone, so its values could have come first"], "bonding": "shortest distance across 1.95 Å (Ru–B, the film's atom first); contacts within 1.17 times their covalent radii and 0.7 Å of both atoms' shortest: Ru–B 20.0 per nm² at 1.95–2.68 Å, Si–B 6.1 per nm² at 2.08–2.20 Å, Ru–As 3.1 per nm² at 2.46–2.47 Å", "structure": {"cell_A": [[5.311, 0.0, 0.0], [0.0, 12.26, 0.0], [0.0, 0.0, 50.4]], "symbols": "B B B As B B B B B B As B B B B B B As B B B B B B As B B B B B B As B B B B B B As B B B B B B As B B B B B B As B B B B B B As B B B B B B As B B B B B B As B B B B B B As B B B B B B As B B B B B B As B B B B B B As B B B B B B As B B B B B B As B B B B B B As B B B B B B As B B B B B B As B B B Si Ru Ru Si Si Ru Ru Si Ru Ru Si Ru Ru Si Si Ru Ru Si Si Ru Ru Si Ru Ru Si Ru Ru Si Si Ru Ru Si Si Ru Ru Si Ru Ru Si Ru Ru Si Si Ru Ru Si Si Ru Ru Si Ru Ru Si Ru Ru Si Si Ru Ru Si Si Ru Ru Si Ru Ru Si Ru Ru Si Si Ru Ru Si Si Ru Ru Si Ru Ru Si Ru Ru Si", "substrate_atoms": 140, "positions_from_the_learned_potential_A": [[3.68, 3.07, 7.62], [5.07, 2.26, 7.73], [5.07, 3.87, 7.73], [2.55, 12.26, 7.79], [3.62, 1.59, 8.48], [3.62, 4.54, 8.49], [0.92, 3.07, 8.81], [2.63, 3.07, 8.99], [5.21, 4.5, 9.3], [5.21, 1.63, 9.3], [0.97, 0.0, 9.64], [3.73, 4.02, 10.21], [3.73, 2.11, 10.21], [5.23, 3.07, 10.3], [1.86, 0.0, 11.42], [3.35, 5.18, 11.48], [3.35, 0.95, 11.48], [0.89, 3.06, 12.04], [1.88, 4.75, 12.45], [1.88, 1.38, 12.45], [4.44, 0.0, 12.7], [0.88, 0.0, 12.94], [3.44, 1.38, 13.2], [3.44, 4.75, 13.2], [4.43, 3.06, 13.62], [1.98, 0.95, 14.17], [1.98, 5.18, 14.17], [3.48, 0.0, 14.23], [0.07, 3.06, 15.37], [1.58, 2.12, 15.43], [1.58, 4.01, 15.43], [4.44, 0.0, 15.98], [0.11, 1.68, 16.41], [0.11, 4.45, 16.41], [2.67, 3.06, 16.66], [4.42, 3.06, 16.9], [1.67, 4.45, 17.15], [1.67, 1.68, 17.15], [2.66, 0.0, 17.58], [0.21, 4.01, 18.13], [0.21, 2.12, 18.13], [1.71, 3.06, 18.19], [3.61, 0.0, 19.33], [5.11, 5.18, 19.39], [5.11, 0.95, 19.39], [2.66, 3.06, 19.94], [3.65, 4.75, 20.36], [3.65, 1.38, 20.36], [0.9, 0.0, 20.62], [2.65, 0.0, 20.86], [5.21, 1.38, 21.11], [5.21, 4.75, 21.11], [0.88, 3.06, 21.53], [3.74, 0.94, 22.06], [3.74, 5.19, 22.06], [5.23, 12.26, 22.14], [1.88, 3.06, 23.27], [3.36, 2.1, 23.29], [3.36, 4.03, 23.29], [0.93, 12.25, 23.87], [1.91, 1.66, 24.32], [1.91, 4.46, 24.32], [4.49, 3.06, 24.44], [0.93, 3.06, 24.78], [3.51, 4.46, 24.98], [3.51, 1.67, 24.98], [4.48, 6.11, 25.5], [2.1, 4.0, 26.06], [2.11, 2.13, 26.06], [3.67, 3.07, 25.91], [3.68, 9.2, 7.62], [5.07, 8.39, 7.73], [5.07, 10.0, 7.73], [2.55, 6.13, 7.79], [3.62, 7.72, 8.48], [3.62, 10.67, 8.49], [0.92, 9.2, 8.81], [2.63, 9.2, 8.99], [5.21, 10.63, 9.3], [5.21, 7.76, 9.3], [0.97, 6.13, 9.64], [3.73, 10.15, 10.21], [3.73, 8.24, 10.21], [5.23, 9.2, 10.3], [1.86, 6.13, 11.42], [3.35, 11.31, 11.48], [3.35, 7.08, 11.48], [0.89, 9.19, 12.04], [1.88, 10.88, 12.45], [1.88, 7.51, 12.45], [4.44, 6.13, 12.7], [0.88, 6.13, 12.94], [3.44, 7.51, 13.2], [3.44, 10.88, 13.2], [4.43, 9.2, 13.62], [1.98, 7.08, 14.17], [1.98, 11.31, 14.17], [3.48, 6.13, 14.23], [0.07, 9.2, 15.37], [1.58, 8.25, 15.43], [1.58, 10.14, 15.43], [4.44, 6.13, 15.98], [0.11, 7.81, 16.41], [0.11, 10.58, 16.41], [2.67, 9.2, 16.66], [4.42, 9.2, 16.9], [1.67, 10.58, 17.15], [1.67, 7.81, 17.15], [2.66, 6.13, 17.58], [0.21, 10.14, 18.13], [0.21, 8.25, 18.13], [1.71, 9.2, 18.19], [3.61, 6.13, 19.33], [5.11, 11.31, 19.39], [5.11, 7.08, 19.39], [2.66, 9.2, 19.94], [3.65, 10.88, 20.36], [3.65, 7.51, 20.36], [0.9, 6.13, 20.62], [2.65, 6.13, 20.86], [5.21, 7.51, 21.11], [5.21, 10.88, 21.11], [0.88, 9.19, 21.52], [3.74, 7.08, 22.09], [3.75, 11.3, 22.09], [5.23, 6.13, 22.14], [1.84, 9.19, 23.27], [3.34, 8.25, 23.36], [3.34, 10.14, 23.36], [0.93, 6.14, 23.87], [1.87, 7.81, 24.32], [1.87, 10.57, 24.32], [4.42, 9.19, 24.58], [0.84, 9.19, 24.77], [3.44, 10.59, 25.1], [3.44, 7.8, 25.1], [4.48, 0.02, 25.5], [1.9, 10.08, 26.02], [1.9, 8.31, 26.02], [3.54, 9.19, 26.21], [2.69, 9.19, 42.78], [5.23, 9.19, 42.77], [1.86, 11.24, 41.72], [4.34, 11.24, 41.86], [0.78, 9.19, 40.6], [3.55, 9.19, 40.49], [0.0, 11.23, 39.56], [2.81, 11.23, 39.32], [1.7, 9.19, 38.42], [4.36, 9.19, 37.93], [0.2, 11.23, 37.12], [2.66, 11.23, 36.77], [0.86, 9.18, 35.77], [3.45, 9.19, 35.74], [1.68, 11.22, 34.55], [4.45, 11.23, 34.53], [2.62, 9.19, 33.46], [0.07, 9.2, 33.45], [3.55, 11.21, 32.24], [0.9, 11.22, 32.21], [4.38, 9.19, 31.21], [1.48, 9.19, 30.77], [2.7, 11.25, 30.0], [0.06, 11.25, 29.52], [4.19, 9.19, 28.79], [1.74, 9.19, 28.27], [3.57, 11.07, 27.41], [0.92, 11.36, 27.37], [2.69, 1.02, 42.78], [5.23, 1.02, 42.77], [1.86, 3.06, 41.72], [4.34, 3.06, 41.86], [0.78, 1.02, 40.6], [3.55, 1.02, 40.49], [0.0, 3.06, 39.56], [2.81, 3.06, 39.32], [1.7, 1.02, 38.42], [4.36, 1.02, 37.93], [0.2, 3.06, 37.12], [2.66, 3.06, 36.77], [0.86, 1.01, 35.77], [3.45, 1.02, 35.74], [1.68, 3.05, 34.55], [4.45, 3.06, 34.53], [2.62, 1.01, 33.46], [0.07, 1.03, 33.45], [3.65, 3.06, 32.34], [0.84, 3.07, 32.3], [4.39, 0.99, 31.24], [1.48, 1.0, 30.76], [2.69, 3.06, 30.25], [0.09, 3.06, 29.73], [4.07, 0.91, 28.85], [1.75, 1.1, 28.19], [3.65, 3.05, 27.84], [0.65, 3.06, 27.44], [2.69, 5.11, 42.78], [5.23, 5.1, 42.77], [1.86, 7.15, 41.72], [4.34, 7.15, 41.86], [0.78, 5.1, 40.6], [3.55, 5.11, 40.49], [0.0, 7.15, 39.56], [2.81, 7.15, 39.32], [1.7, 5.1, 38.42], [4.36, 5.1, 37.93], [0.2, 7.14, 37.12], [2.66, 7.14, 36.77], [0.86, 5.1, 35.77], [3.45, 5.1, 35.74], [1.68, 7.13, 34.55], [4.45, 7.15, 34.53], [2.62, 5.1, 33.46], [0.07, 5.11, 33.45], [3.56, 7.16, 32.24], [0.9, 7.16, 32.21], [4.39, 5.12, 31.24], [1.48, 5.12, 30.76], [2.7, 7.13, 30.0], [0.06, 7.12, 29.53], [4.06, 5.21, 28.85], [1.75, 5.01, 28.18], [3.57, 7.31, 27.4], [0.93, 7.03, 27.38]], "relaxed_positions_A": [[3.68, 3.07, 7.62], [5.07, 2.26, 7.73], [5.07, 3.87, 7.73], [2.55, 12.26, 7.79], [3.62, 1.59, 8.48], [3.62, 4.54, 8.49], [0.92, 3.07, 8.81], [2.63, 3.07, 8.99], [5.21, 4.5, 9.3], [5.21, 1.63, 9.3], [0.97, 0.0, 9.64], [3.73, 4.02, 10.21], [3.73, 2.11, 10.21], [5.23, 3.07, 10.3], [1.86, 0.0, 11.42], [3.35, 5.18, 11.48], [3.35, 0.95, 11.48], [0.89, 3.06, 12.04], [1.88, 4.75, 12.45], [1.88, 1.38, 12.45], [4.44, 0.0, 12.7], [0.88, 0.0, 12.94], [3.44, 1.38, 13.2], [3.44, 4.75, 13.2], [4.43, 3.06, 13.62], [1.98, 0.95, 14.17], [1.98, 5.18, 14.17], [3.48, 0.0, 14.23], [0.07, 3.06, 15.37], [1.58, 2.12, 15.43], [1.58, 4.01, 15.43], [4.44, 0.0, 15.98], [0.11, 1.68, 16.41], [0.11, 4.45, 16.41], [2.67, 3.06, 16.66], [4.42, 3.06, 16.9], [1.67, 4.45, 17.15], [1.67, 1.68, 17.15], [2.66, 0.0, 17.58], [0.21, 4.01, 18.13], [0.21, 2.12, 18.13], [1.71, 3.06, 18.19], [3.61, 0.0, 19.33], [5.11, 5.18, 19.39], [5.11, 0.95, 19.39], [2.66, 3.06, 19.94], [3.65, 4.75, 20.36], [3.65, 1.38, 20.36], [0.9, 0.0, 20.62], [2.65, 0.0, 20.86], [5.21, 1.38, 21.11], [5.21, 4.75, 21.11], [0.88, 3.06, 21.53], [3.74, 0.94, 22.07], [3.74, 5.19, 22.07], [5.24, 12.26, 22.16], [1.86, 3.06, 23.27], [3.33, 2.09, 23.31], [3.33, 4.04, 23.31], [0.89, 12.25, 23.92], [1.88, 1.66, 24.33], [1.88, 4.47, 24.33], [4.46, 3.06, 24.47], [0.89, 3.06, 24.76], [3.48, 4.48, 25.0], [3.48, 1.65, 25.0], [4.46, 6.11, 25.58], [2.06, 3.98, 26.05], [2.06, 2.15, 26.05], [3.59, 3.07, 25.93], [3.68, 9.2, 7.62], [5.07, 8.39, 7.73], [5.07, 10.0, 7.73], [2.55, 6.13, 7.79], [3.62, 7.72, 8.48], [3.62, 10.67, 8.49], [0.92, 9.2, 8.81], [2.63, 9.2, 8.99], [5.21, 10.63, 9.3], [5.21, 7.76, 9.3], [0.97, 6.13, 9.64], [3.73, 10.15, 10.21], [3.73, 8.24, 10.21], [5.23, 9.2, 10.3], [1.86, 6.13, 11.42], [3.35, 11.31, 11.48], [3.35, 7.08, 11.48], [0.89, 9.19, 12.04], [1.88, 10.88, 12.45], [1.88, 7.51, 12.45], [4.44, 6.13, 12.7], [0.88, 6.13, 12.94], [3.44, 7.51, 13.2], [3.44, 10.88, 13.2], [4.43, 9.2, 13.62], [1.98, 7.08, 14.17], [1.98, 11.31, 14.17], [3.48, 6.13, 14.23], [0.07, 9.2, 15.37], [1.58, 8.25, 15.43], [1.58, 10.14, 15.43], [4.44, 6.13, 15.98], [0.11, 7.81, 16.41], [0.11, 10.58, 16.41], [2.67, 9.2, 16.66], [4.42, 9.2, 16.9], [1.67, 10.58, 17.15], [1.67, 7.81, 17.15], [2.66, 6.13, 17.58], [0.21, 10.14, 18.13], [0.21, 8.25, 18.13], [1.71, 9.2, 18.19], [3.61, 6.13, 19.33], [5.11, 11.31, 19.39], [5.11, 7.08, 19.39], [2.66, 9.2, 19.94], [3.65, 10.88, 20.36], [3.65, 7.51, 20.36], [0.9, 6.13, 20.62], [2.65, 6.13, 20.86], [5.21, 7.51, 21.11], [5.21, 10.88, 21.11], [0.89, 9.2, 21.54], [3.75, 7.08, 22.09], [3.75, 11.31, 22.09], [5.24, 6.13, 22.16], [1.84, 9.19, 23.29], [3.34, 8.24, 23.37], [3.34, 10.15, 23.37], [0.89, 6.14, 23.92], [1.87, 7.81, 24.33], [1.87, 10.58, 24.33], [4.4, 9.19, 24.6], [0.83, 9.19, 24.77], [3.43, 10.6, 25.11], [3.43, 7.79, 25.11], [4.46, 0.02, 25.58], [1.9, 10.09, 26.03], [1.9, 8.3, 26.03], [3.48, 9.19, 26.22], [2.72, 9.2, 42.88], [5.26, 9.19, 42.87], [1.89, 11.24, 41.82], [4.37, 11.24, 41.96], [0.81, 9.19, 40.71], [3.58, 9.2, 40.6], [0.03, 11.24, 39.66], [2.83, 11.24, 39.43], [1.73, 9.19, 38.52], [4.39, 9.19, 38.03], [0.23, 11.23, 37.22], [2.68, 11.23, 36.87], [0.89, 9.19, 35.88], [3.48, 9.19, 35.84], [1.71, 11.22, 34.65], [4.48, 11.24, 34.64], [2.64, 9.19, 33.57], [0.1, 9.2, 33.55], [3.59, 11.22, 32.36], [0.92, 11.21, 32.32], [4.39, 9.19, 31.29], [1.55, 9.19, 30.94], [2.73, 11.31, 30.12], [0.08, 11.29, 29.62], [4.32, 9.19, 28.84], [1.79, 9.19, 28.56], [3.57, 11.07, 27.53], [1.01, 11.29, 27.48], [2.72, 1.02, 42.88], [5.26, 1.02, 42.87], [1.89, 3.07, 41.82], [4.37, 3.07, 41.96], [0.81, 1.02, 40.71], [3.58, 1.02, 40.6], [0.03, 3.06, 39.66], [2.83, 3.06, 39.43], [1.73, 1.02, 38.52], [4.39, 1.02, 38.03], [0.23, 3.06, 37.22], [2.68, 3.06, 36.87], [0.89, 1.01, 35.88], [3.48, 1.02, 35.84], [1.71, 3.05, 34.65], [4.48, 3.06, 34.64], [2.64, 1.02, 33.57], [0.1, 1.03, 33.55], [3.66, 3.06, 32.44], [0.88, 3.07, 32.41], [4.42, 1.02, 31.34], [1.46, 1.04, 30.8], [2.71, 3.07, 30.32], [0.1, 3.06, 29.76], [4.07, 0.92, 28.94], [1.78, 1.1, 28.25], [3.65, 3.06, 27.89], [0.67, 3.06, 27.49], [2.72, 5.11, 42.88], [5.26, 5.11, 42.87], [1.89, 7.15, 41.82], [4.37, 7.15, 41.96], [0.81, 5.11, 40.71], [3.58, 5.11, 40.6], [0.03, 7.15, 39.66], [2.83, 7.15, 39.43], [1.73, 5.11, 38.52], [4.39, 5.11, 38.03], [0.23, 7.15, 37.22], [2.68, 7.15, 36.87], [0.89, 5.1, 35.88], [3.48, 5.11, 35.84], [1.71, 7.14, 34.65], [4.48, 7.15, 34.64], [2.64, 5.1, 33.57], [0.1, 5.12, 33.55], [3.59, 7.16, 32.36], [0.92, 7.17, 32.32], [4.42, 5.11, 31.34], [1.46, 5.09, 30.8], [2.73, 7.08, 30.12], [0.08, 7.1, 29.62], [4.07, 5.2, 28.93], [1.78, 5.03, 28.25], [3.57, 7.32, 27.53], [1.01, 7.1, 27.48]], "largest_force_eV_per_A": 0.061}, "run_times": ["structure search with the learned potential PET-MAD and D3 (224 atoms): 510 s on 16 vCPUs (AMD EPYC).", "r²SCAN+rVV10 potentials and edges of a bulk crystal in our DFT code (14 atoms): 6 s on 16 vCPUs (AMD EPYC).", "HSE06 band edges of a bulk crystal in our DFT code (14 atoms): 7 s on 16 vCPUs (AMD EPYC).", "r²SCAN+rVV10 relaxation of a slab in our DFT code, 7 runs (84 to 224 atoms): 131 to 1,702 s each on 16 vCPUs (AMD EPYC, Intel Xeon).", "r²SCAN+rVV10 single point of a slab in our DFT code, 3 runs (224 atoms): 363 to 395 s each on 60 vCPUs (Intel Xeon).", "r²SCAN+rVV10 single point of a slab in our DFT code, 4 runs (84 to 140 atoms): 133 to 185 s each on 16 vCPUs (Intel Xeon)."]}